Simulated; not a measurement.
{"formula": "Ca2GeP2", "space_group": "P2_1/c", "property": "orbital make-up of the electronic states", "method": {"name": "r²SCAN, with Löwdin's projections of the states", "program": "our DFT code", "known_error": "In our tests on 61 crystals, our DFT code and VASP agreed within 0.05 eV on a centre and 1 point on a share nine times in ten, but another choice of orbitals often changes a share by 10 to 60% of itself, and typically moves a centre by 0.1 eV, or by 0.3 for an early metal's d and 0.7 for a metal's p."}, "notes": ["Our DFT code projects the states on free atoms' orbitals, made orthogonal by Löwdin's method, and our own script averages over energy, so counts and shares are approximate.", "A shell's centre is the mean energy of the middle 80% of its filled states, over all its element's atoms, and its marks are the means around their 10% and 90% points. Its count includes its share of the bonds, so a formally empty shell has one too.", "Energies are from the valence-band top, and states are counted down to −17 eV. A shell may have gaps between its marks, so its centre is a mean and needn't be a level. Weight in a distant band can pull a mark far out, and the centre too.", "The shares of the highest filled and the lowest empty state are means over any states that are degenerate with them. Those within 0.3 eV can differ, since a flatter band nearby can outweigh that state.", "The rest of the states lies in shells that aren't named, such as most elements' outer s, or in no orbital, as between the atoms. Most metals' empty p shells aren't projected on, so their neighbours' counts and shares take in part of that weight.", "The empty d shell of Ca is projected on for the shares, and not for the counts.", "The d shell of Ca is wide enough to take in part of the neighbours' states, so its weight in the filled states can be too high."], "values": {"filled_shells": {"Ge 4s": {"electrons_per_atom": 1.4, "centre_eV": -9.22, "lower_mark_eV": -12.2, "upper_mark_eV": -3.6}, "Ge 4p": {"electrons_per_atom": 2.8, "centre_eV": null, "lower_mark_eV": null, "upper_mark_eV": -1.1}, "P 3p": {"electrons_per_atom": 4.4, "centre_eV": -2.19, "lower_mark_eV": -4.6, "upper_mark_eV": -0.8}}, "shares_within_0.3_eV_of_the_valence_band_top_percent": {"P 3p": 49, "Ca 3d": 24, "Ge 4p": 16, "Ge 4s": 5, "the rest": 5}, "shares_within_0.3_eV_of_the_conduction_band_bottom_percent": {"Ge 4p": 36, "P 3p": 27, "Ca 3d": 21, "Ge 4s": 4, "the rest": 12}, "shares_of_the_highest_filled_state_percent": {"P 3p": 53, "Ca 3d": 21, "Ge 4p": 17, "Ge 4s": 5, "the rest": 4}, "shares_of_the_lowest_empty_state_percent": {"Ge 4p": 36, "P 3p": 25, "Ca 3d": 18, "Ge 4s": 6, "the rest": 14}}, "structure": {"cell": {"a": 7.909, "b": 8.631, "c": 6.909, "beta": 105.41}, "sites": [["Ca", "4e", 0.0033, 0.1327, 0.2544], ["Ca", "4e", 0.4636, 0.6641, 0.0975], ["Ge", "4e", 0.3517, 0.0461, 0.9842], ["P", "4e", 0.2237, 0.6113, 0.6703], ["P", "4e", 0.2432, 0.1148, 0.6565]], "relaxed_in": "r²SCAN", "starting_structure": "a guess, made by putting other elements into another crystal's structure, and relaxing or resizing it with learned potentials"}, "ground_state": {"method": "r²SCAN", "program": "our DFT code", "energy_above_hull_meV_per_atom": 60, "magnetic_order": "none"}, "notes_on_the_results": {"notes": ["Part of Ge 4p lies far down, among the s bands, which pull its lower mark down to −10.2 eV, and can pull its centre too, which comes out at −4.27 eV, so neither is given as a value.", "The remaining notes are on the crystal's structure and ground state.", "At its size, the gap in r²SCAN is typically 20 to 40% too narrow, by our tests, and can be under half the real one."]}, "run_times": {"this_property": ["Our DFT code, r²SCAN single point with density of states, 2 runs (20 atoms, 80 k-points, 504-point k-mesh for the density of states): 65 to 68 s each on 16 vCPUs (AMD EPYC).", "Of these, the runs added for the analysis of the shells (methods run: r²SCAN) used 17 vCPU-minutes.", "Of these, the runs added for the analysis of the band edges (methods run: r²SCAN) used 18 vCPU-minutes.", "A calculation may also rest on runs that weren't added for it."]}}